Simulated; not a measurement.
{"reaction": "AlH(CH3)2 + SiH2I2 → AlH(CH3)I + SiH2ICH3", "what": "Exchange of ligands in the gas: CH3 on Al changes places with I on the Si of SiH2I2.", "about": "One reaction of two uncharged molecules in the gas. The first is a precursor for atomic layer or chemical vapour deposition, a fragment of one or the product of its earlier exchanges, and the other a co-reactant, etchant, by-product or radical that it may meet. Such reactions run where doses overlap, and are only analogues of those on a surface. The reaction was listed by rule, so the same pair may react faster in another way, and its molecules may never have been made. Each is taken as a monomer, though some, such as BH3 and many of Al's, dimerise. Formulas show which atoms are joined, and no multiple bonds.", "method": {"program": "PySCF 2.15.1, in Gaussian basis sets with density fitting. Elements beyond Kr have scalar-relativistic core potentials, and lighter ones no relativity.", "search": "The learned potential OrbMol-v2 searched each molecule's shapes, conformers and spins. It sought the path from random guesses with the bonds half made, and by drawing the free molecules together, and followed each saddle down on both sides. Isomers of one complex are taken to interconvert freely.", "structures": "The lowest few forms of each molecule and the lowest path's saddles were relaxed in ωB97X-D3(BJ), in def2-TZVP with def2-SVP on C and H. So were that path's intermediates, and the reactants' complex and the deepest one where the potential binds them by over 34 kJ/mol, in one whole spin. That functional also gave the harmonic vibrations (by finite differences), the dipoles, the Mayer bond orders and the Hirshfeld charges, whose free atoms are spherical, spin-restricted Hartree–Fock ones.", "energies": "Single points on those structures in def2-TZVPD, with no counterpoise correction. ωB97M-V is the main method, and each molecule has the spin that is lowest in it. Open shells are unrestricted, and so is a singlet saddle, pair's complex or molecule with a partly filled d shell, where ωB97X-D3(BJ) finds that lower. Those states were tested for stability only in that functional, from which the others start. The d⁰ molecules of Cr, Ru and Os were tested too, unless a doubt says otherwise, but are taken as open shells only where all four functionals prefer that by 8 kJ/mol or more, since exact exchange favours it. Other singlet molecules are restricted and untested. r²SCAN has no exact exchange, and usually puts barriers too low. Spin–orbit coupling is left out, but for the levels of free O, OH and halogen atoms, which are from separate first-order PBE0 runs in our DFT code.", "CCSD(T)": "On restricted Hartree–Fock orbitals with a frozen core, in def2-TZVPP, plus MP2's change on going to def2-QZVPP. It isn't extrapolated to a complete basis. Transition metals' outer s and p shells, and the d shells of Ga to Br and In to I, are correlated in these valence bases with no counterpoise correction, which overbinds their saddles and complexes (by up to 26 kJ/mol, or 39%, in a few tests in MP2).", "thermal_terms": "Ideal gases at 1 bar, of rigid rotors with unscaled harmonic vibrations, each in one conformer. The entropy of modes under about 100 cm⁻¹ is damped by Grimme's formula. All the methods share these terms.", "rates": "Transition-state theory from the free reactants over each saddle, with Eckart's tunnelling. That is in series with their meeting, as hard spheres 5 Å across, and with the products' parting, by detailed balance with such a meeting (or for a single product, with its falling apart at kT/h). They're forward rates, in the limit of high pressure, with any complex in a steady state. An error of 10 kJ/mol changes one eightfold at 300 °C. The shared entropies' error can be tenfold too, and isn't in the spread."}, "known_errors": ["Against measurements on small molecules, ωB97M-V missed three of our five marks. Its reaction enthalpies are off by 7 kJ/mol on average (8%) in 27 cases with no transition metal, which passed, and by 20 (24%) in 14 with one, which missed. Its 16 rates of abstraction are off threefold on average, which passed. Its 12 other rates are off twentyfold, and their changes between like cases by 106%, which missed. The worst are its only two of transition metals: Ti(NMe2)4 with NH3 is ten million times too slow, for no known reason, and Fe(CO)4 with H2, which changes spin, 20,000 times too fast. Its 20 activation energies are off by 7 kJ/mol (42%), which missed. In that order CCSD(T), which lacks that Ti case, is off by 6%, 16%, elevenfold, eightfold and 21%. Four more cases have no calculated rate. Nearly all the rates are of silanes and germanes, and none is of Mo, W, Ru, Rh or Ir, nor of an exchange between centres, a silylation, an addition to an oxo or a transfer of O.", "In 47 random cases with a rate, most of them small, a separate search from other random starts gave one over ten times higher in 1 (2%), by 300,000 times, and over ten times lower in 2.", "DFT refines only the potential's lowest saddle for a stage, unless that fails. "], "molecules": {"AlH(CH3)2": {"spin": "singlet", "reacting_bonds": ["Al–C 1.95 Å, order 1.06"], "charges_e": ["Al +0.55"], "dipole_D": 0.75, "symmetry_number": 2}, "SiH2I2": {"spin": "singlet", "reacting_bonds": ["Si–I 2.41 Å, order 1.18"], "charges_e": ["Si +0.24"], "dipole_D": 0.84, "symmetry_number": 2}, "AlH(CH3)I": {"spin": "singlet", "reacting_bonds": ["Al–I 2.46 Å, order 1.16"], "charges_e": ["Al +0.49"], "dipole_D": 1.85, "symmetry_number": 1}, "SiH2ICH3": {"spin": "singlet", "reacting_bonds": ["Si–C 1.86 Å, order 1.13"], "charges_e": ["Si +0.30"], "dipole_D": 1.96, "symmetry_number": 1}}, "reaction_enthalpy_at_298_K_kJ_mol": {"ωB97M-V": -85.8, "PW6B95-D3(BJ)": -83.7, "PBE0-D3(BJ)": -85.0, "r²SCAN-D4": -86.0, "CCSD(T)": -87.0, "range": "3.3 kJ/mol, 4% of their mean size", "signs": "agree"}, "of_which_zero_point_kJ_mol": 5.0, "reaction_entropy_at_298_K_J_mol_K": 3.7, "ωB97M-V_reaction_free_energy_at_1_bar_kJ_mol": {"100 °C": -87.6, "200 °C": -88.6, "300 °C": -89.6, "400 °C": -90.7}, "paths": [{"whole_spin": "singlet", "tries": 128, "path": "The lowest found. A lower one may exist.", "stages": [{"saddle_between": "the reactants' complex and the products' complex, by descents on the potential, whose saddle is like this one", "imaginary_mode_cm-1": "168i", "enthalpy_over_the_free_reactants_at_298_K_kJ_mol": {"ωB97M-V": 72.9, "PW6B95-D3(BJ)": 58.8, "PBE0-D3(BJ)": 58.0, "r²SCAN-D4": 64.7, "CCSD(T)": 76.2, "range": "18.2 kJ/mol, 28% of their mean size", "signs": "agree"}, "of_which_zero_point_kJ_mol": 9.1, "entropy_at_298_K_J_mol_K": -191.9, "parting": ["Al–C 2.11 Å, order 0.55", "Si–I 2.66 Å, order 0.72"], "forming": ["Al–I 2.60 Å, order 0.65", "Si–C 2.17 Å, order 0.64"], "other_bonds_between_the_two": ["Al–Si 2.82 Å, order 0.18"], "charge_on_the_first_reactants_atoms_e": 0.04, "structure_Å": "Al 0.00 0.00 0.00; C 1.82 0.30 0.62; H 1.94 0.22 1.71; H 2.18 1.30 0.32; H 2.49 -0.44 0.16; C -1.40 1.44 0.66; H -1.77 2.25 1.30; H -0.76 2.01 -0.05; H -2.26 1.03 0.11; H -0.43 -0.23 -1.50; I 0.06 -0.45 4.69; Si -0.89 0.61 2.61; H 0.08 1.72 2.69; H -2.28 0.83 3.04; I -1.06 -1.81 1.53"}], "lowest_complexes_found": [{"what": "the reactants' complex", "enthalpy_over_the_free_reactants_at_298_K_kJ_mol": {"ωB97M-V": -27.4, "PW6B95-D3(BJ)": -31.8, "PBE0-D3(BJ)": -31.4, "r²SCAN-D4": -25.3, "range": "6.5 kJ/mol, 22% of their mean size", "signs": "agree"}, "entropy_at_298_K_J_mol_K": -160.3, "parting": ["Al–C 1.96 Å, order 1.07", "Si–I 2.44 Å, order 1.06"], "forming": ["Al–I 2.88 Å, order 0.29", "Si–C 4.64 Å, order 0.00"], "charge_on_the_first_reactants_atoms_e": -0.24}]}], "rates": {"°C": [100, 200, 300, 400], "log10_rate_constant_cm3_per_molecule_and_s": {"ωB97M-V": [-26.6, -24.2, -22.6, -21.5], "PW6B95-D3(BJ)": [-24.6, -22.7, -21.3, -20.4], "PBE0-D3(BJ)": [-24.5, -22.6, -21.3, -20.3], "r²SCAN-D4": [-25.5, -23.3, -21.9, -20.8], "CCSD(T)": [-27.1, -24.6, -22.9, -21.7], "range": [2.6, 2.0, 1.6, 1.4]}, "ωB97M-V_log10_chance_per_collision": [-17.1, -14.8, -13.2, -12.1], "ωB97M-V_limited_at_300_°C_by": "a saddle", "ωB97M-V_tunnelling_factor_at_the_highest_saddle": [1.0, 1.0, 1.0, 1.0]}, "run_times": ["search over shapes, conformers and spins, with the learned potential OrbMol-v2, 4 runs (5 to 10 atoms): 13 to 17 s each on 4 vCPUs (AMD EPYC).", "ωB97X-D3(BJ) relaxations and vibrations, and single points in four functionals, in PySCF, 4 runs (5 to 10 atoms): 94 to 146 s each on 4 vCPUs (AMD EPYC).", "search for a reaction's path, with the learned potential OrbMol-v2, 2 runs (15 atoms): 355 to 357 s each on 16 vCPUs (AMD EPYC).", "ωB97X-D3(BJ) saddle search and vibrations, and single points in four functionals, in PySCF (15 atoms): 1,083 s on 8 vCPUs (Intel Xeon).", "ωB97X-D3(BJ) relaxation of a complex, its vibrations, and single points in four functionals, in PySCF (15 atoms): 1,178 s on 8 vCPUs (Intel Xeon).", "CCSD(T) in a triple-zeta basis, and MP2 in that and a quadruple-zeta one, in PySCF (15 atoms): 2,220 s on 32 vCPUs (AMD EPYC).", "CCSD(T) in a triple-zeta basis, and MP2 in that and a quadruple-zeta one, in PySCF (10 atoms): 158 s on 4 vCPUs (AMD EPYC).", "CCSD(T) in a triple-zeta basis, and MP2 in that and a quadruple-zeta one, in PySCF, 3 runs (5 to 8 atoms): 110 to 129 s each on 8 vCPUs (AMD EPYC, Intel Xeon)."]}